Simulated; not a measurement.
{"formula": "Sc5In2Sb", "space_group": "I4/mcm", "property": "plasma frequency and Fermi velocity", "method": {"name": "r²SCAN", "program": "The DFT code and BoltzTraP2 26.3.1", "known_error": "In our tests on 28 metals, its plasma frequencies missed the measured ones by 13% in the median and were mostly too high, most of all in the magnets Fe and FeSn, at 1.7 and 2.6 times the measured."}, "notes": ["BoltzTraP2 interpolated the bands from 148 irreducible k-points. The sums over the Fermi surface are at 300 K, without spin–orbit coupling. The plasma frequency is Drude's, unscreened. All electrons are taken to have one mean free path λ, which isn't calculated. Correlations that make electrons heavier are left out.", "These are the figures of the magnetic order that is given, and can change much with that order."], "caution": "The crystal's structure or ground state is in some doubt; see the notes after the results.", "structure": {"cell": {"a": 7.685, "c": 12.688}, "sites": [["Sc", "4c", 0, 0, 0], ["Sc", "16l", 0.1583, 0.6583, 0.1544], ["In", "8h", 0.3626, 0.8626, 0], ["Sb", "4a", 0, 0, 0.25]], "relaxed_in": "r²SCAN", "starting_structure": "a guess, made by putting other elements into a known structure and scaling its cell"}, "values": {"plasma_frequency_eV": 2.01, "rms_fermi_velocity_1e5_m_per_s": 2.25, "resistivity_times_mean_free_path_1e-16_ohm_m2": 30.9, "lowest_plasma_frequency_eV": 1.91, "highest_plasma_frequency_eV": 2.2, "resistivity_times_mean_free_path_along_best_axis_1e-16_ohm_m2": 27.5, "resistivity_times_mean_free_path_along_worst_axis_1e-16_ohm_m2": 32.9, "spin_polarisation_of_current_percent": 23}, "ground_state": {"method": "r²SCAN", "program": "dft", "energy_above_hull_meV_per_atom": 66, "magnetic_order": "ferromagnetic"}, "notes_on_the_results": {"notes": ["The plasma frequency is 1.91 eV in the ab plane and 2.20 along c, with a root mean square of 2.01.", "The resistivity times λ is 32.9 × 10⁻¹⁶ Ω m² in the ab plane and 27.5 along c, with a harmonic mean of 30.9.", "The mean plasma frequency is 1.58 eV for the majority spin and 1.24 eV for the minority spin, which add in squares. In these sums the two spins have 0.58 and 0.13 states per eV and atom, with root-mean-square velocities of 1.95 and 3.29 × 10⁵ m/s. With one relaxation time, the current's spin polarisation is 23%, in favour of the majority spin.", "The remaining notes are on the crystal's structure and ground state.", "DFT often gives a metal weak moments that the real one lacks, so this one's may not be real."]}, "run_times": {"this_property": ["r²SCAN single point with band energies, 5 runs (16 atoms, 245 k-points, spin-polarised): from 20 s (bands at 27 k-points) to 1.8 min (bands at 320 k-points) on 16 vCPUs (AMD EPYC), summing to 4.7 min.", "BoltzTraP2, band interpolation and Boltzmann transport, 3 runs (16 atoms, 17 bands): from 4 s (27 irreducible k-points) to 4 s (148 irreducible k-points) on 4 vCPUs (Intel Xeon), summing to 12 s.", "Together these used 75 vCPU-minutes."]}}